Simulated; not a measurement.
{"material": "C2/m Hf₂Te(100) on Pnma LaYO₃(110)", "family": "metals on semiconductors and insulators", "design": {"substrate": "LaYO3", "film": "Hf2Te", "fit": 1}, "method": "One abrupt interface between two stoichiometric slabs in vacuum, at 0 K, with the film strained to the substrate. Indices are on the axes of each space group's standard setting. Each crystal was relaxed beforehand in r²SCAN+rVV10 in VASP. The learned potential PET-MAD ranked its faces and endings, and with D3 chose the arrangement, and but for magnetic metals and some other magnets set the film's thinning and inner displacements and each slab's far face, which DFT holds as they are. r²SCAN+rVV10 in our DFT code (PAW, 480 eV, dipole correction) relaxed up to 6 Å on each side of the interface, and the same atoms of each slab alone, for up to three pairs of endings. The values are those of the pair with the highest work of separation less the cost of its two cuts, which is the potential's less what the bare slabs gain in DFT. Band edges are those of the unstrained bulk crystals in HSE06, plus any spin–orbit shift from r²SCAN in VASP, lined up by the atoms' potentials in each slab's middle, and followed to the interface along any field there.", "check_against_measurements": {"summary": "The barriers were compared with published measurements on 249 pairs, whatever face was measured and with a pair's two barriers related by its measured gap, and were 0.45 eV off for electrons and 0.53 for holes (root mean square), with the largest misses on wide gaps. Their differences between two substrates under one metal beat predicting none, though for electrons only narrowly without the gaps of over 5 eV, but those between two metals on one substrate didn't: they were 0.44 eV off against 0.38, though 70% of those measured at 0.2 eV or more had the right sign. The works were compared with those of 62 pairs, mostly from liquid drops on ceramics or glass and then raised by 28% (the median by which the solid metals' calculated surface energies exceed their liquids' measured surface tensions), and were 0.76 J/m² too high on average, most of all on nitrides, SiC and diamond, and their differences were worse than predicting none (1.04 against 0.54 J/m²). The dipole is unchecked. Where two metals' barriers were calculated to differ by 0.65 eV or more, the measured difference was typically a third of that, so a ranking of metals is the calculation's, and may not hold in real contacts. The 25 electron barriers that were calculated at 0.6 eV or less, with 1.5 eV or more for holes, were 0.5 eV too low on average. About a fifth of the library was added after this comparison: most of its magnets, ordered alloys and semimetals, every crystal of over 24 atoms, and those with Pr, Nd or a noble gas. Eleven electron barriers with those metals, seven of them Cr's, were then 0.77 eV off, or 0.43 without Cr on BN, which was 2.2 eV too low. Three more were stopped unfinished.", "properties": {"electron barrier": {"bar": "missed, with an error in a change of substrate of 0.63 eV, against a bar of 0.40 and 1.31 for predicting no change", "least_change_taken_as_resolved": "0.65 eV"}, "hole barrier": {"bar": "missed, with an error in a change of substrate of 0.80 eV, against a bar of 0.40 and 1.71 for predicting no change", "least_change_taken_as_resolved": "0.8 eV"}}, "failed": {"a barrier's change between two metals on one substrate": "an error of 0.44 eV, against a bar of 0.40 and 0.38 for predicting no change", "work of separation": "an error in a change of 1.04 J/m², against a bar of 0.45 and 0.54 for predicting no change"}}, "known_limit": "Against measurements of liquid metals on crystals with a gap, this method's works of separation did worse than predicting no change. They are those of ideal, clean faces, and can be many times the measured ones, above all on diamond, SiC and nitrides.", "warnings": ["Nothing tests how far the two crystals would react in time, or whether this interface could be grown. Other faces, endings or oxygen contents can give very different values."], "caution": "Some of these results are doubtful; see the notes after them.", "substrate": {"formula": "LaYO3", "space_group": "Pnma", "lattice_lengths_A": [6.075, 8.487, 5.868], "face": "(110)", "cells_in_the_ending": 1, "outer_planes_before_relaxing": "La, O₂ at 0.4 Å, O at 0.9 Å, Y₂ at 1.5 Å (the cut goes through a plane of LaO₃, and leaves it partly filled, with O₂)", "on_the_relaxed_bare_face": "each element's outermost atom lies at a depth of 0.0 Å for La, 0.2 Å for O and 1.3 Å for Y", "hse06_gap_eV": 6.36, "r2scan_rvv10_gap_without_spin_orbit_coupling_eV": 4.99, "spin_orbit_coupling_included": true, "bare_ionisation_energy_eV": 5.28, "bare_electron_affinity_eV": -1.08}, "film": {"formula": "Hf2Te", "space_group": "C2/m", "lattice_lengths_A": [15.157, 3.735, 10.036], "face": "(100)", "cells_in_the_ending": 1, "outer_planes_before_relaxing": "Hf₂Te, Te at 0.8 Å, Hf at 2.1 Å, Hf₂ at 2.5 Å", "on_the_relaxed_bare_face": "each element's outermost atom lies at a depth of 0.0 Å for Te and 0.3 Å for Hf", "note": "The lattice lengths are the unstrained crystal's, and the bare levels the strained film's.", "bare_work_function_eV": 3.98}, "fit": "3 cells of Hf₂Te(100) on 2 of LaYO₃(110), with [001] along [1-10], in 122.5 Å² and 232 atoms; the film is strained by +4.7% and +4.0% in the plane and −3.3% along its normal", "values": {"electron_barrier_eV": 2.13, "hole_barrier_eV": 4.23, "work_of_separation_J_per_m2": 1.34, "shortest_distance_across_A": 2.03, "interface_dipole_eV": 2.93}, "standard_errors": {}, "definitions": {"electron_barrier_eV": "The substrate's conduction edge less the Fermi level.", "hole_barrier_eV": "The Fermi level less the substrate's valence edge.", "work_of_separation_J_per_m2": "The energy to part the interface into two relaxed slabs, with the film still strained.", "shortest_distance_across_A": "The shortest distance between an atom of the substrate and one of the film.", "interface_dipole_eV": "How far joining raises the film's levels against the substrate's, from where a common vacuum level puts them."}, "search": ["the learned potential PET-MAD, with D3's dispersion, relaxed 32 placings, and has a work of separation of 1.42 J/m² for this one", "LaYO₃ ends, before relaxing and in one cell of its face, in La, O₂ at 0.4 Å, O at 0.9 Å, Y₂ at 1.5 Å (the cut goes through a plane of LaO₃, and leaves it partly filled, with O₂)", "Hf₂Te ends, before relaxing and in one cell of its face, in Hf₂Te, Te at 0.8 Å, Hf at 2.1 Å, Hf₂ at 2.5 Å"], "other_endings": [], "bonding": "shortest distance across 2.03 Å (Hf–O, the film's atom first); contacts within 1.17 times their covalent radii and 0.7 Å of both atoms' shortest: Hf–O 4.9 per nm² at 2.03–2.22 Å, Te–Y 2.4 per nm² at 3.18–3.45 Å, Hf–La 0.8 per nm² at 3.20 Å, Te–La 1.6 per nm² at 3.21–3.36 Å", "structure": {"cell_A": [[0.0, 10.437, 0.0], [-11.735, 0.0, 0.0], [0.0, 0.0, 48.0]], "symbols": "La O O O Y Y O O La O O La O O Y Y O O La O O La O O Y Y O O La O O La O O Y Y O O La O O La O O Y Y O O La O O La O O Y Y O O La O O La O O Y Y O O La O O La O O Y Y O O O La La O O O Y Y O O La O O La O O Y Y O O La O O La O O Y Y O O La O O La O O Y Y O O La O O La O O Y Y O O La O O La O O Y Y O O La O O La O O Y Y O O La O O La O O Y Y O O O La Te Hf Hf Te Hf Hf Hf Hf Te Hf Hf Te Te Hf Hf Te Hf Hf Hf Hf Te Hf Hf Te Te Hf Hf Te Hf Hf Hf Hf Te Hf Hf Te Te Hf Hf Te Hf Hf Hf Hf Te Hf Hf Te Te Hf Hf Te Hf Hf Hf Hf Te Hf Hf Te Te Hf Hf Te Hf Hf Hf Hf Te Hf Hf Te", "substrate_atoms": 160, "positions_from_the_learned_potential_A": [[-5.87, 0.41, 7.12], [-4.89, 8.81, 7.44], [-2.14, 0.08, 7.53], [-0.75, 2.58, 7.81], [-2.75, 2.03, 8.5], [-5.81, 7.21, 8.54], [-4.65, 0.8, 9.05], [-3.67, 3.8, 9.39], [-3.14, 9.2, 9.28], [-0.92, 5.61, 9.7], [-4.12, 7.03, 9.76], [-11.73, 3.44, 9.85], [-0.82, 8.65, 9.87], [-1.83, 1.31, 10.28], [-5.87, 0.15, 10.91], [-2.88, 5.4, 10.75], [-4.07, 9.46, 11.47], [-5.13, 2.08, 11.82], [-5.77, 7.22, 11.88], [-1.82, 3.84, 12.04], [-4.67, 5.17, 12.18], [-2.85, 1.76, 12.37], [-2.17, 6.89, 12.39], [-1.13, 10.0, 12.7], [-2.93, 8.84, 13.32], [-5.87, 3.62, 13.32], [-4.74, 7.68, 13.94], [-3.7, 0.34, 14.26], [-3.03, 5.52, 14.31], [-1.13, 2.06, 14.49], [-4.06, 3.41, 14.62], [-0.09, 10.39, 14.8], [-0.76, 5.13, 14.85], [-1.81, 8.23, 15.17], [-5.87, 7.07, 15.79], [-2.93, 1.85, 15.79], [-4.06, 5.91, 16.41], [-5.1, 9.01, 16.73], [-5.77, 3.75, 16.78], [-1.81, 0.29, 16.96], [-4.74, 1.64, 17.09], [-2.84, 8.62, 17.27], [-2.17, 3.37, 17.32], [-1.13, 6.47, 17.64], [-2.93, 5.3, 18.26], [-5.87, 0.08, 18.26], [-4.74, 4.14, 18.88], [-3.7, 7.24, 19.2], [-3.03, 1.99, 19.25], [-1.13, 8.96, 19.43], [-4.06, 10.31, 19.56], [-0.09, 6.85, 19.74], [-0.76, 1.6, 19.79], [-1.81, 4.7, 20.11], [-5.87, 3.54, 20.73], [-2.93, 8.75, 20.73], [-4.16, 2.25, 21.35], [-5.13, 5.47, 21.75], [-5.78, 0.19, 21.71], [-1.7, 7.24, 21.86], [-4.68, 8.55, 22.13], [-2.83, 5.21, 22.28], [-2.16, 10.24, 22.2], [-1.06, 2.69, 22.53], [-2.98, 1.74, 23.07], [-5.78, 6.94, 23.39], [-4.71, 0.48, 23.93], [-3.57, 3.38, 24.42], [-3.09, 8.99, 24.01], [-1.08, 5.34, 23.94], [-3.69, 6.7, 24.33], [-0.08, 3.3, 24.51], [-1.04, 8.1, 24.9], [-1.9, 0.7, 24.85], [-5.88, 10.38, 25.78], [-2.05, 6.09, 25.71], [-4.33, 9.64, 27.55], [-4.84, 1.78, 26.76], [-1.33, 4.18, 26.32], [-2.58, 2.33, 26.38], [-11.73, 0.41, 7.12], [-10.76, 8.81, 7.44], [-8.01, 0.08, 7.53], [-6.62, 2.58, 7.81], [-8.62, 2.03, 8.5], [-11.68, 7.21, 8.54], [-10.52, 0.8, 9.05], [-9.54, 3.8, 9.39], [-9.0, 9.2, 9.28], [-6.78, 5.61, 9.7], [-9.98, 7.03, 9.76], [-5.86, 3.44, 9.85], [-6.68, 8.65, 9.87], [-7.7, 1.31, 10.28], [-0.01, 0.15, 10.91], [-8.75, 5.4, 10.75], [-9.94, 9.46, 11.47], [-11.0, 2.08, 11.82], [-11.63, 7.22, 11.88], [-7.69, 3.84, 12.04], [-10.53, 5.17, 12.18], [-8.72, 1.76, 12.37], [-8.04, 6.89, 12.39], [-6.99, 10.0, 12.7], [-8.8, 8.84, 13.32], [0.0, 3.62, 13.32], [-10.61, 7.68, 13.94], [-9.56, 0.34, 14.26], [-8.89, 5.52, 14.31], [-6.99, 2.06, 14.49], [-9.93, 3.41, 14.62], [-5.96, 10.39, 14.8], [-6.63, 5.13, 14.85], [-7.68, 8.23, 15.17], [0.0, 7.07, 15.79], [-8.8, 1.85, 15.79], [-9.93, 5.91, 16.41], [-10.97, 9.01, 16.73], [-11.64, 3.75, 16.78], [-7.68, 0.29, 16.96], [-10.61, 1.64, 17.09], [-8.71, 8.62, 17.27], [-8.04, 3.37, 17.32], [-6.99, 6.47, 17.64], [-8.8, 5.3, 18.26], [0.0, 0.08, 18.26], [-10.61, 4.14, 18.88], [-9.56, 7.24, 19.2], [-8.89, 1.99, 19.25], [-6.99, 8.96, 19.43], [-9.93, 10.31, 19.56], [-5.96, 6.85, 19.74], [-6.63, 1.6, 19.79], [-7.68, 4.7, 20.11], [0.0, 3.54, 20.73], [-8.8, 8.75, 20.73], [-9.98, 2.3, 21.4], [-10.88, 5.47, 21.68], [-11.63, 0.3, 21.73], [-7.59, 7.26, 21.99], [-10.54, 8.69, 22.2], [-8.62, 5.17, 22.25], [-8.05, 10.29, 22.25], [-6.96, 2.93, 22.65], [-8.75, 1.77, 23.11], [-11.6, 7.0, 23.2], [-10.55, 0.72, 24.14], [-9.55, 3.64, 24.39], [-8.75, 8.91, 24.19], [-6.99, 5.34, 24.36], [-9.65, 6.71, 24.32], [-5.98, 3.22, 24.84], [-6.53, 8.56, 24.76], [-7.58, 0.99, 24.96], [-0.18, 10.03, 25.68], [-8.63, 5.26, 25.7], [-9.83, 9.47, 26.39], [-11.7, 1.59, 26.83], [-7.71, 3.47, 26.44], [-9.21, 1.7, 26.45], [-8.07, 2.33, 40.88], [-10.03, 0.06, 40.71], [-8.07, 8.2, 40.4], [-10.02, 5.89, 40.06], [-10.02, 3.17, 38.88], [-8.07, 0.41, 38.47], [-10.02, 8.54, 38.26], [-8.07, 5.74, 37.92], [-8.07, 3.01, 36.71], [-10.02, 0.76, 36.09], [-8.07, 8.85, 36.0], [-10.02, 6.56, 35.92], [-6.11, 2.33, 33.52], [-8.07, 0.04, 33.43], [-6.11, 8.13, 33.34], [-8.09, 5.89, 32.62], [-8.13, 3.19, 31.57], [-5.94, 0.35, 31.2], [-8.09, 8.54, 30.94], [-10.08, 5.85, 30.5], [-10.0, 3.13, 29.38], [-7.84, 0.69, 29.29], [-9.84, 9.06, 28.35], [-8.04, 6.64, 28.5], [-0.24, 2.33, 40.88], [-2.2, 0.06, 40.71], [-0.24, 8.2, 40.4], [-2.2, 5.89, 40.06], [-2.2, 3.17, 38.88], [-0.25, 0.41, 38.47], [-2.2, 8.54, 38.26], [-0.25, 5.74, 37.92], [-0.24, 3.01, 36.71], [-2.2, 0.76, 36.09], [-0.24, 8.85, 36.0], [-2.2, 6.56, 35.92], [-10.02, 2.33, 33.52], [-0.24, 0.04, 33.43], [-10.02, 8.13, 33.34], [-0.22, 5.92, 32.68], [-0.22, 3.2, 31.51], [-10.11, 0.41, 31.08], [-0.3, 8.56, 30.89], [-2.12, 5.85, 30.54], [-2.25, 3.13, 29.47], [-0.34, 0.94, 28.73], [-2.48, 9.07, 28.53], [-0.23, 6.8, 28.41], [-4.16, 2.33, 40.88], [-6.11, 0.06, 40.71], [-4.16, 8.2, 40.4], [-6.11, 5.89, 40.06], [-6.11, 3.17, 38.88], [-4.16, 0.41, 38.47], [-6.11, 8.54, 38.26], [-4.16, 5.74, 37.92], [-4.16, 3.01, 36.71], [-6.11, 0.76, 36.09], [-4.16, 8.85, 36.0], [-6.11, 6.56, 35.92], [-2.2, 2.33, 33.52], [-4.16, 0.04, 33.43], [-2.2, 8.13, 33.34], [-4.12, 5.83, 32.69], [-4.16, 3.16, 31.57], [-2.32, 0.39, 31.04], [-4.08, 8.36, 31.0], [-6.06, 5.86, 30.56], [-6.18, 3.21, 29.48], [-4.43, 1.05, 28.66], [-5.94, 8.84, 28.77], [-4.08, 6.46, 28.46]], "relaxed_positions_A": [[-5.87, 0.41, 7.12], [-4.89, 8.81, 7.44], [-2.14, 0.08, 7.53], [-0.75, 2.58, 7.81], [-2.75, 2.03, 8.5], [-5.81, 7.21, 8.54], [-4.65, 0.8, 9.05], [-3.67, 3.8, 9.39], [-3.14, 9.2, 9.28], [-0.92, 5.61, 9.7], [-4.12, 7.03, 9.76], [-11.73, 3.44, 9.85], [-0.82, 8.65, 9.87], [-1.83, 1.31, 10.28], [-5.87, 0.15, 10.91], [-2.88, 5.4, 10.75], [-4.07, 9.46, 11.47], [-5.13, 2.08, 11.82], [-5.77, 7.22, 11.88], [-1.82, 3.84, 12.04], [-4.67, 5.17, 12.18], [-2.85, 1.76, 12.37], [-2.17, 6.89, 12.39], [-1.13, 10.0, 12.7], [-2.93, 8.84, 13.32], [-5.87, 3.62, 13.32], [-4.74, 7.68, 13.94], [-3.7, 0.34, 14.26], [-3.03, 5.52, 14.31], [-1.13, 2.06, 14.49], [-4.06, 3.41, 14.62], [-0.09, 10.39, 14.8], [-0.76, 5.13, 14.85], [-1.81, 8.23, 15.17], [-5.87, 7.07, 15.79], [-2.93, 1.85, 15.79], [-4.06, 5.91, 16.41], [-5.1, 9.01, 16.73], [-5.77, 3.75, 16.78], [-1.81, 0.29, 16.96], [-4.74, 1.64, 17.09], [-2.84, 8.62, 17.27], [-2.17, 3.37, 17.32], [-1.13, 6.47, 17.64], [-2.93, 5.3, 18.26], [-5.87, 0.08, 18.26], [-4.74, 4.14, 18.88], [-3.7, 7.24, 19.2], [-3.03, 1.99, 19.25], [-1.13, 8.96, 19.43], [-4.06, 10.31, 19.56], [-0.09, 6.85, 19.74], [-0.76, 1.6, 19.79], [-1.81, 4.7, 20.11], [-5.87, 3.54, 20.73], [-2.93, 8.75, 20.73], [-4.14, 2.29, 21.32], [-5.11, 5.46, 21.73], [-5.81, 0.19, 21.74], [-1.69, 7.24, 21.85], [-4.69, 8.55, 22.09], [-2.82, 5.18, 22.32], [-2.16, 10.24, 22.18], [-1.08, 2.73, 22.52], [-2.97, 1.74, 23.07], [-5.77, 6.94, 23.38], [-4.71, 0.5, 23.9], [-3.57, 3.41, 24.38], [-3.06, 8.97, 23.99], [-1.05, 5.33, 23.96], [-3.68, 6.69, 24.28], [-0.07, 3.27, 24.54], [-1.03, 8.11, 24.85], [-1.87, 0.74, 24.8], [-5.84, 10.37, 25.76], [-2.05, 6.09, 25.73], [-4.49, 9.7, 27.59], [-4.85, 1.81, 26.71], [-1.32, 4.19, 26.31], [-2.58, 2.33, 26.37], [-11.73, 0.41, 7.12], [-10.76, 8.81, 7.44], [-8.01, 0.08, 7.53], [-6.62, 2.58, 7.81], [-8.62, 2.03, 8.5], [-11.68, 7.21, 8.54], [-10.52, 0.8, 9.05], [-9.54, 3.8, 9.39], [-9.0, 9.2, 9.28], [-6.78, 5.61, 9.7], [-9.98, 7.03, 9.76], [-5.86, 3.44, 9.85], [-6.68, 8.65, 9.87], [-7.7, 1.31, 10.28], [-0.01, 0.15, 10.91], [-8.75, 5.4, 10.75], [-9.94, 9.46, 11.47], [-11.0, 2.08, 11.82], [-11.63, 7.22, 11.88], [-7.69, 3.84, 12.04], [-10.53, 5.17, 12.18], [-8.72, 1.76, 12.37], [-8.04, 6.89, 12.39], [-6.99, 10.0, 12.7], [-8.8, 8.84, 13.32], [0.0, 3.62, 13.32], [-10.61, 7.68, 13.94], [-9.56, 0.34, 14.26], [-8.89, 5.52, 14.31], [-6.99, 2.06, 14.49], [-9.93, 3.41, 14.62], [-5.96, 10.39, 14.8], [-6.63, 5.13, 14.85], [-7.68, 8.23, 15.17], [0.0, 7.07, 15.79], [-8.8, 1.85, 15.79], [-9.93, 5.91, 16.41], [-10.97, 9.01, 16.73], [-11.64, 3.75, 16.78], [-7.68, 0.29, 16.96], [-10.61, 1.64, 17.09], [-8.71, 8.62, 17.27], [-8.04, 3.37, 17.32], [-6.99, 6.47, 17.64], [-8.8, 5.3, 18.26], [0.0, 0.08, 18.26], [-10.61, 4.14, 18.88], [-9.56, 7.24, 19.2], [-8.89, 1.99, 19.25], [-6.99, 8.96, 19.43], [-9.93, 10.31, 19.56], [-5.96, 6.85, 19.74], [-6.63, 1.6, 19.79], [-7.68, 4.7, 20.11], [0.0, 3.54, 20.73], [-8.8, 8.75, 20.73], [-9.96, 2.32, 21.38], [-10.88, 5.48, 21.65], [-11.62, 0.3, 21.75], [-7.56, 7.26, 21.94], [-10.56, 8.67, 22.14], [-8.63, 5.18, 22.27], [-8.07, 10.3, 22.23], [-6.94, 2.88, 22.63], [-8.76, 1.79, 23.15], [-11.6, 7.0, 23.21], [-10.56, 0.72, 24.08], [-9.56, 3.71, 24.29], [-8.76, 8.94, 24.23], [-6.99, 5.35, 24.34], [-9.62, 6.73, 24.28], [-5.97, 3.22, 24.84], [-6.52, 8.58, 24.69], [-7.58, 0.96, 24.96], [-0.21, 10.04, 25.69], [-8.63, 5.27, 25.69], [-9.9, 9.49, 26.42], [-11.69, 1.54, 26.85], [-7.73, 3.47, 26.38], [-9.16, 1.64, 26.56], [-8.15, 2.36, 40.89], [-10.11, 0.08, 40.72], [-8.15, 8.22, 40.41], [-10.1, 5.91, 40.07], [-10.1, 3.19, 38.89], [-8.15, 0.43, 38.48], [-10.1, 8.57, 38.27], [-8.15, 5.76, 37.92], [-8.15, 3.04, 36.72], [-10.1, 0.78, 36.1], [-8.15, 8.87, 36.01], [-10.1, 6.58, 35.92], [-6.19, 2.35, 33.53], [-8.15, 0.07, 33.43], [-6.19, 8.15, 33.35], [-8.18, 5.92, 32.64], [-8.16, 3.25, 31.58], [-6.0, 0.32, 31.22], [-8.15, 8.53, 30.96], [-10.17, 5.87, 30.49], [-10.08, 3.16, 29.41], [-7.93, 0.76, 29.38], [-9.85, 9.06, 28.4], [-8.1, 6.67, 28.5], [-0.32, 2.36, 40.89], [-2.28, 0.08, 40.72], [-0.32, 8.22, 40.41], [-2.28, 5.91, 40.07], [-2.28, 3.19, 38.89], [-0.32, 0.43, 38.48], [-2.28, 8.57, 38.27], [-0.33, 5.76, 37.92], [-0.32, 3.04, 36.72], [-2.28, 0.78, 36.1], [-0.32, 8.87, 36.01], [-2.28, 6.58, 35.92], [-10.1, 2.35, 33.53], [-0.32, 0.07, 33.43], [-10.1, 8.15, 33.35], [-0.3, 5.95, 32.68], [-0.32, 3.27, 31.51], [-10.19, 0.39, 31.09], [-0.4, 8.61, 30.89], [-2.24, 5.87, 30.54], [-2.36, 3.17, 29.46], [-0.42, 0.93, 28.77], [-2.58, 9.1, 28.55], [-0.33, 6.89, 28.4], [-4.23, 2.36, 40.89], [-6.19, 0.08, 40.72], [-4.24, 8.22, 40.41], [-6.19, 5.91, 40.07], [-6.19, 3.19, 38.89], [-4.24, 0.43, 38.48], [-6.19, 8.57, 38.27], [-4.24, 5.76, 37.92], [-4.24, 3.04, 36.72], [-6.19, 0.78, 36.1], [-4.23, 8.87, 36.01], [-6.19, 6.58, 35.92], [-2.28, 2.35, 33.53], [-4.24, 0.07, 33.43], [-2.28, 8.15, 33.35], [-4.2, 5.88, 32.72], [-4.27, 3.23, 31.56], [-2.4, 0.44, 31.04], [-4.17, 8.42, 31.01], [-6.14, 5.84, 30.58], [-6.27, 3.26, 29.44], [-4.54, 1.1, 28.66], [-6.05, 8.88, 28.76], [-4.17, 6.49, 28.42]], "largest_force_eV_per_A": 0.019}, "notes_on_the_results": {"warnings": ["The slab of LaYO₃ carries a field, by which its levels are put 0.17 eV lower at the interface than in its middle. The values are less sure for that.", "LaYO₃'s bare levels, and so the dipole, are those of its partly filled plane, and may be far from a real surface's. So may the line-up, where the crystals hardly bond.", "The joined cell has rearranged, moving an atom of O in LaYO₃ by 1.4 Å, and another search could end elsewhere.", "The crystals have begun to react or mix, and the values include that. These atoms have lost at least half of their shortest bonds to their own crystal, and are bonded to the other: 1 O of LaYO₃ (from La to Hf)."]}, "run_times": ["structure search with the learned potential PET-MAD and D3 (232 atoms): 353 s on 16 vCPUs (Intel Xeon).", "r²SCAN+rVV10 potentials and edges of a bulk crystal in our DFT code (20 atoms): 8 s on 16 vCPUs (AMD EPYC).", "HSE06 band edges of a bulk crystal in our DFT code (20 atoms): 29 s on 60 vCPUs (AMD EPYC).", "r²SCAN+rVV10 relaxation of a slab in our DFT code, 3 runs (72 to 232 atoms): 198 to 2,593 s each on 16 vCPUs (AMD EPYC, Intel Xeon).", "r²SCAN+rVV10 single point of a slab in our DFT code (232 atoms): 1,091 s on 60 vCPUs (AMD EPYC).", "r²SCAN+rVV10 single point of a slab in our DFT code, 2 runs (72 to 160 atoms): 308 to 405 s each on 16 vCPUs (AMD EPYC)."]}